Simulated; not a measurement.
{"title": "Diffusion of Sb through TaSi₂, as an interstitial", "series": ["Guests in TaSi₂, between the sites", "Sb in silicides, between the sites"], "method": "Plane-wave PAW DFT in our DFT code, in a neutral periodic cell of the ideal crystal, of fixed size, at 0 K, with no zero-point energy or spin–orbit coupling. The learned potential PET-OMat-S 1.0 proposed starting structures, and gives none of the values. r²SCAN relaxed them with quicker settings: a 2×2×2 k-mesh, a smearing of 0.2 eV, coarser grids, larger cores for a host's late metals, and plane waves that fade out around 390 eV. r²SCAN's energies are single points at those structures, on a 5×5×5 mesh (interpolated from a coarser one) with that cutoff at 390 eV and a search for lower electronic and magnetic states, and are extrapolated from a smearing of 0.1 eV to none. PBEsol, RPBE and optB86b-vdW gave single points on the coarse mesh, with spin only where r²SCAN has moments and with those structures stretched to each one's own lattice, and take r²SCAN's correction for the mesh. Tantalum has 13 valence electrons.", "search": "The potential found 22 forms and tried 95 paths between them. r²SCAN then made 29 relaxations, screened the saddles that could matter by single points, and made 19 climbing-image elastic bands, from bent starts. No saddle's vibrations were calculated. The search lets the guest push out a host atom that stays near, but adds no other defect to the ideal crystal. This is diffusion through the perfect lattice, while in a real film grain boundaries are often much faster.", "definitions": "The migration barrier is the highest saddle of the lowest path found on which the guest can travel without end, over the defect's lowest form. The highest saddle over the guest's own element is the solution energy plus the barrier. The guest comes from rhombohedral Sb. A relaxation volume is by how much the defect would swell the crystal at a fixed shape (which the bulk modulus also assumes), and directions are on the conventional cell's three axes.", "known_errors": "Interstitials' barriers in compounds haven't been checked against measurements. In tests, a final mesh 1.6 times as dense moved 9 barriers by 0.01 eV on average (0.4% of their size, and 0.03 eV at most), and 21 vacancies' formation energies by 0.03 eV on average (1.4% of their size, and 0.13 eV at most). Cells of twice the size moved 14 barriers by 0.09 eV on average (3.0% of their size, and 0.39 eV at most), and 12 vacancies' formation energies by 0.07 eV on average (2.3% of their size, and 0.29 eV at most). VASP in our DFT code's place moved 7 barriers by 0.01 eV on average (0.3% of their size, and 0.02 eV at most), and 4 vacancies' formation energies by 0.01 eV on average (0.3% of their size, and 0.02 eV at most). The search can miss a lower path or form. Of 53 routes that a test searched again, twice as hard and with other potentials, 4 ended with a saddle or a resting form over 0.1 eV lower, and 2 with one that much higher, by up to 23% of the barrier. ", "host": {"name": "TaSi₂", "structure": "CrSi₂ type", "space_group": "P6_222 (180)", "r²SCAN lattice constants, Å": [4.777, 4.777, 6.556], "r²SCAN bulk modulus, GPa": 196, "supercell": "162 sites, at least 13.11 Å from their images", "formation energy, eV per atom": {"r²SCAN": -0.46, "PBEsol": -0.58, "RPBE": -0.44, "optB86b-vdW": -0.45}, "r²SCAN mean Bader charges, e": {"Ta": 0.94, "Si": -0.47}, "r²SCAN chemical potentials, in eV from the pure elements'": {"Ta-rich": {"Ta": 0.0, "Si": -0.69}, "Si-rich": {"Ta": -1.38, "Si": 0.0}}}, "values": {"migration barrier, eV": {"r²SCAN": 2.53, "PBEsol": 2.43, "RPBE": 2.32, "optB86b-vdW": 2.38}, "solution energy, eV": {"r²SCAN": 5.88, "PBEsol": 5.69, "RPBE": 5.72, "optB86b-vdW": 5.63}, "highest saddle over the guest's own element, eV": {"r²SCAN": 8.4, "PBEsol": 8.12, "RPBE": 8.04, "optB86b-vdW": 8.01}, "directions": "That barrier is for travel along [0 0 1] or any equivalent.", "migration barrier in all three dimensions, eV": {"r²SCAN": 2.97, "PBEsol": 2.99, "RPBE": 2.81, "optB86b-vdW": 2.85}, "agreement": "r²SCAN, PBEsol, RPBE and optB86b-vdW put the migration barrier from 2.32 to 2.53 eV, a spread of 8% of r²SCAN's value."}, "rates": {"about": "Each is log₁₀ of a rate in s⁻¹, as ν exp(−E/kT) with that functional's energy. ν is 3.9 THz, the frequency in a sine-shaped well of the limiting hop's r²SCAN height, length and mass. That leaves out the entropy and the number of equivalent hops, which can add two or more decades, and an error of 0.1 eV is 0.75 decades at 400 °C.", "one interstitial's passages over the highest saddle": {"100 °C": {"r²SCAN": -21.6, "PBEsol": -20.2, "RPBE": -18.7, "optB86b-vdW": -19.6}, "400 °C": {"r²SCAN": -6.3, "PBEsol": -5.6, "RPBE": -4.8, "optB86b-vdW": -5.3}, "800 °C": {"r²SCAN": 0.7, "PBEsol": 1.2, "RPBE": 1.7, "optB86b-vdW": 1.4}}}, "the lowest form, in r²SCAN": {"form": "The guest is on a site of Si, 0.07 Å from its centre. Empty or shared site: Si (2.8 Å from the guest). An atom of Si (3.0 Å from the guest) lies off the sites, 2.24 Å from an atom of Si. An atom of Si (3.7 Å from the guest) lies off the sites, 2.23 Å from an atom of Si.", "guest's nearest atoms' distances, Å": {"Si": [2.69, 2.71, 2.79, 2.91, 3.01, 3.21, 3.21, 3.34, 3.39], "Ta": [2.69, 2.7, 2.81, 2.82, 2.87]}, "guest's moment, μB": 0.0, "relaxation volume, Å³": 26.9, "atoms around the guest (x y z from it, Å)": "Si 1.27 0.65 -2.28; Ta -0.01 1.38 2.31; Ta -1.27 -0.80 -2.25; Si 0.05 -1.45 2.29; Si 2.40 -1.43 0.02; Ta 2.47 1.35 0.02; Ta -0.01 -2.82 0.02; Ta -2.52 1.37 0.04; Si -2.55 -1.40 0.00; Si 0.54 2.94 0.39; Si 1.17 -2.04 -2.18; Si 2.32 -0.07 2.22; Si -2.50 -0.07 2.21; Si -1.57 1.69 -2.49"}, "the highest saddle, in r²SCAN": {"on a hop in which": "an atom of Si moves 2.45 Å, the guest moves 1.75 Å and an atom of Si moves 1.71 Å", "guest's nearest atoms' distances, Å": {"Si": [2.48, 2.5, 2.51, 2.54], "Ta": [2.6, 2.61, 2.86, 3.1]}, "guest's Bader charge, e": -0.5, "guest's Bader volume, Å³": 19.1, "guest's moment, μB": 0.0, "relaxation volume, Å³": 29.8, "atoms around the guest (x y z from it, Å)": "Si -1.74 0.20 -1.76; Si 1.16 -1.44 1.69; Si 0.02 2.24 1.12; Si 1.68 1.25 -1.44; Ta -2.32 0.65 0.98; Ta 1.56 -1.59 -1.35; Ta 2.64 0.59 0.95; Ta -1.00 2.64 -1.29; Si -2.17 -2.24 0.92; Si -1.01 -2.89 -1.27; Si -0.98 1.21 3.13"}, "path": {"about": "Energies here are r²SCAN's with the quicker settings, over form A, which is the lowest with the final ones. These hops can be repeated without end, and each round advances the guest by 2.19 Å along [0 0 1] on average.", "forms": {"A": {"energy, eV": 0.0, "form": "The guest is on a site of Si, 0.07 Å from its centre. Empty or shared site: Si (2.8 Å from the guest). An atom of Si (3.0 Å from the guest) lies off the sites, 2.24 Å from an atom of Si. An atom of Si (3.7 Å from the guest) lies off the sites, 2.23 Å from an atom of Si."}, "B": {"energy, eV": 0.42, "form": "The guest is on a site of Si, 0.05 Å from its centre. Empty or shared site: Si (2.6 Å from the guest). An atom of Si (3.3 Å from the guest) lies off the sites, 2.22 Å from an atom of Si. An atom of Si (3.3 Å from the guest) lies off the sites, 2.22 Å from an atom of Si."}, "C": {"energy, eV": 0.64, "form": "The guest is on a site of Si, 0.02 Å from its centre. An atom of Si (4.3 Å from the guest) lies off the sites, 2.2 Å from an atom of Si."}, "D": {"energy, eV": 0.6, "form": "The guest is on a site of Si, 0.04 Å from its centre. An atom of Si (4.2 Å from the guest) lies off the sites, 2.21 Å from an atom of Si."}, "E": {"energy, eV": 2.46, "form": "The guest lies off the sites, 1.69 Å from the nearest. Empty or shared sites: Si (1.7 Å from the guest), Si (1.7 Å from the guest), Si (1.7 Å from the guest), Si (1.7 Å from the guest). An atom of Si (2.4 Å from the guest) lies off the sites, 2.35 Å from an atom of Si. An atom of Si (2.4 Å from the guest) lies off the sites, 2.35 Å from an atom of Si. An atom of Si (2.4 Å from the guest) lies off the sites, 2.36 Å from an atom of Si. An atom of Si (2.4 Å from the guest) lies off the sites, 2.36 Å from an atom of Si."}}, "hops": [{"from": "B", "to": "C", "in which": "an atom of Si moves 1.58 Å and an atom of Si moves 1.55 Å", "top, eV": 0.69}, {"from": "C", "to": "A", "in which": "an atom of Si moves 2.45 Å, an atom of Si moves 1.81 Å and an atom of Si moves 1.59 Å", "top, eV": 0.85}, {"from": "A", "to": "D", "in which": "an atom of Si moves 1.22 Å and an atom of Si moves 1.13 Å", "top, eV": 0.63}, {"from": "D", "to": "E", "in which": "an atom of Si moves 2.45 Å, the guest moves 1.75 Å and an atom of Si moves 1.71 Å", "top, eV": 2.52}, {"from": "E", "to": "D", "in which": "an atom of Si moves 2.45 Å, the guest moves 1.75 Å and an atom of Si moves 1.71 Å", "top, eV": 2.52}, {"from": "D", "to": "A", "in which": "an atom of Si moves 1.22 Å and an atom of Si moves 1.13 Å", "top, eV": 0.63}, {"from": "A", "to": "C", "in which": "an atom of Si moves 2.45 Å, an atom of Si moves 1.81 Å and an atom of Si moves 1.59 Å", "top, eV": 0.85}, {"from": "C", "to": "B", "in which": "an atom of Si moves 1.58 Å and an atom of Si moves 1.55 Å", "top, eV": 0.69}]}, "run_times": ["r²SCAN relaxation of the perfect supercell, in our DFT code (162 atoms): 145 s on 16 vCPUs (AMD EPYC).", "r²SCAN single points at the full cutoff, on the fine mesh with a search for lower electronic states, and on the coarse mesh, in our DFT code (162 atoms): 557 s on 32 vCPUs (AMD EPYC).", "single points in PBEsol, RPBE, optB86b-vdW, in our DFT code (162 atoms): 196 s on 8 vCPUs (AMD EPYC).", "relaxations of a reference crystal or molecule in each functional, in our DFT code, 8 runs (1 to 9 atoms): 5 to 56 s each on 8 vCPUs (AMD EPYC).", "a search for forms and paths with the learned potential PET-OMat-S 1.0, which only proposes structures, 2 runs (163 atoms): 1,723 to 2,354 s each on 8 vCPUs (AMD EPYC).", "a stretch of the search for the lowest path, which is many r²SCAN relaxations and elastic bands, in our DFT code (163 atoms): 638 s on one H100.", "r²SCAN single points at the full cutoff, on the fine mesh with a search for lower electronic states, and on the coarse mesh, in our DFT code, 3 runs (163 atoms): 32 to 52 s each on one H100.", "single points in PBEsol, RPBE, optB86b-vdW, in our DFT code (163 atoms): 25 s on one H100."]}